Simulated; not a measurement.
{"formula": "Ca6VN5", "space_group": "P6_3/mcm", "property": "phonon spectrum", "method": {"name": "harmonic phonons by finite displacements in r²SCAN", "program": "The DFT code for the forces and phonopy 4.13 for the interpolation, with our own scripts for the force constants and sums", "known_error": "In our tests of r²SCAN on insulators without moments, the highest optical frequency at Γ, without any longitudinal shift, was typically 1.3% from the measured one (91 crystals) and the entropy at 298 K 1.2% (62), with nine in ten within about 6 and 4%, but one soft polar mode was 30% too low."}, "notes": ["The force constants are from frozen waves at 4 distinct wavevectors, on a superlattice that is at least 12 Å across.", "The LO–TO splitting is from Born charges and ε∞ found by perturbation theory with r²SCAN.", "The optical frequencies at Γ are without the shift of the longitudinal modes.", "The sums over the modes are given whether or not the crystal survives to each temperature, and leave out anharmonicity and thermal expansion.", "An instability between the calculated wavevectors could be missed, as could a weak one to a uniform strain.", "The Debye temperature is that of a Debye spectrum with the same mean frequency, and can lie far from the usual one, which rests on the sound waves.", "The dispersion's lines are in the reciprocal axes of the conventional cell, and run from Γ up to the wave that doubles the primitive cell. A point with * is interpolated, which is least sure for the lowest branches, and can make a real mode imaginary. At ζ = 0 the longitudinal modes have their shift for that direction.", "The remaining notes are on the crystal's structure and ground state.", "The gap in r²SCAN is typically 20 to 30% too narrow, by our tests."], "values": {"has_imaginary_modes": false, "highest_frequency_cm-1": 815, "optical_frequencies_at_gamma_cm-1": [40, 64, 64, 95, 95, 113, 113, 130, 150, 150, 159, 168, 176, 176, 177, 186, 186, 187, 187, 202, 202, 209, 209, 218, 219, 223, 223, 234, 234, 238, 241, 241, 250, 250, 260, 260, 261, 268, 268, 273, 277, 277, 307, 308, 334, 338, 340, 352, 352, 354, 354, 366, 366, 371, 371, 393, 393, 439, 439, 456, 456, 476, 546, 756, 756, 757, 757, 780, 785], "highest_longitudinal_frequency_at_gamma_cm-1": 815, "frequencies_at_zone_boundary_cm-1": {"M": [20, 89, 95, 113, 113, 116, 121, 129, 134, 136, 140, 141, 149, 157, 169, 173, 178, 181, 183, 192, 196, 196, 198, 200, 207, 209, 209, 211, 222, 222, 226, 234, 235, 239, 239, 239, 241, 247, 252, 255, 259, 265, 270, 272, 276, 290, 293, 300, 303, 319, 341, 355, 356, 356, 360, 377, 403, 417, 425, 428, 445, 445, 449, 452, 461, 494, 770, 772, 785, 794, 797, 805], "A": [40, 40, 40, 40, 98, 98, 103, 103, 103, 103, 104, 104, 168, 168, 170, 170, 170, 170, 182, 182, 182, 182, 209, 209, 212, 212, 212, 212, 229, 229, 241, 241, 241, 241, 255, 255, 255, 255, 273, 273, 273, 273, 278, 278, 279, 279, 331, 331, 334, 334, 353, 353, 353, 353, 366, 366, 380, 380, 380, 380, 449, 449, 449, 449, 540, 540, 756, 756, 756, 756, 783, 783], "L": [69, 69, 115, 115, 116, 116, 118, 118, 127, 127, 147, 147, 150, 150, 175, 175, 182, 182, 188, 188, 195, 195, 198, 198, 206, 206, 210, 210, 218, 218, 218, 218, 243, 243, 244, 244, 248, 248, 257, 257, 262, 262, 267, 267, 282, 282, 297, 297, 312, 312, 348, 348, 356, 356, 367, 367, 416, 416, 420, 420, 446, 446, 451, 451, 476, 476, 771, 771, 789, 789, 799, 799]}, "dispersion_cm-1": {"(ζ, 0, 0)": {"ζ = 0": [0, 0, 0, 40, 64, 64, 95, 95, 113, 113, 130, 150, 150, 159, 168, 176, 177, 186, 186, 187, 187, 196, 202, 202, 209, 213, 218, 219, 223, 223, 234, 234, 238, 241, 241, 250, 250, 260, 261, 268, 268, 273, 274, 277, 277, 307, 308, 334, 338, 340, 352, 352, 354, 365, 366, 371, 371, 374, 393, 439, 439, 456, 456, 465, 476, 546, 756, 757, 757, 780, 785, 815], "ζ = 1/4*": [9, 59, 70, 76, 93, 103, 116, 117, 125, 127, 128, 143, 144, 148, 158, 176, 180, 186, 187, 189, 194, 198, 202, 205, 208, 209, 221, 222, 223, 227, 230, 231, 234, 237, 239, 243, 244, 246, 255, 265, 266, 267, 272, 273, 281, 291, 304, 311, 320, 327, 349, 356, 359, 361, 362, 369, 383, 405, 410, 431, 444, 445, 452, 466, 485, 504, 763, 765, 773, 786, 789, 812], "ζ = 1/2": [20, 89, 95, 113, 113, 116, 121, 129, 134, 136, 140, 141, 149, 157, 169, 173, 178, 181, 183, 192, 196, 196, 198, 200, 207, 209, 209, 211, 222, 222, 226, 234, 235, 239, 239, 239, 241, 247, 252, 255, 259, 265, 270, 272, 276, 290, 293, 300, 303, 319, 341, 355, 356, 356, 360, 377, 403, 417, 425, 428, 445, 445, 449, 452, 461, 494, 770, 772, 785, 794, 797, 805]}, "(ζ, ζ, 0)": {"ζ = 0": [0, 0, 0, 40, 64, 64, 95, 95, 113, 113, 130, 150, 150, 159, 168, 176, 177, 186, 186, 187, 187, 196, 202, 202, 209, 213, 218, 219, 223, 223, 234, 234, 238, 241, 241, 250, 250, 260, 261, 268, 268, 273, 274, 277, 277, 307, 308, 334, 338, 340, 352, 352, 354, 365, 366, 371, 371, 374, 393, 439, 439, 456, 456, 465, 476, 546, 756, 757, 757, 780, 785, 815], "ζ = 1/3*": [68, 68, 115, 115, 130, 130, 130, 130, 136, 138, 139, 146, 146, 158, 158, 164, 164, 164, 164, 175, 189, 192, 204, 204, 205, 220, 220, 220, 220, 224, 234, 237, 237, 237, 240, 243, 243, 247, 247, 256, 261, 261, 262, 262, 276, 293, 293, 296, 306, 306, 352, 352, 357, 361, 364, 364, 417, 417, 431, 431, 440, 440, 445, 445, 460, 485, 784, 785, 785, 792, 792, 794], "ζ = 1/2": [20, 89, 95, 113, 113, 116, 121, 129, 134, 136, 140, 141, 149, 157, 169, 173, 178, 181, 183, 192, 196, 196, 198, 200, 207, 209, 209, 211, 222, 222, 226, 234, 235, 239, 239, 239, 241, 247, 252, 255, 259, 265, 270, 272, 276, 290, 293, 300, 303, 319, 341, 355, 356, 356, 360, 377, 403, 417, 425, 428, 445, 445, 449, 452, 461, 494, 770, 772, 785, 794, 797, 805]}, "(0, 0, ζ)": {"ζ = 0": [0, 0, 0, 59, 64, 64, 95, 95, 113, 113, 130, 150, 150, 159, 168, 176, 176, 177, 186, 186, 187, 187, 202, 202, 209, 209, 219, 223, 223, 226, 234, 234, 241, 241, 250, 250, 260, 260, 261, 268, 268, 273, 277, 277, 284, 307, 308, 334, 338, 340, 352, 352, 354, 354, 365, 366, 371, 371, 393, 393, 439, 439, 456, 456, 534, 546, 756, 756, 757, 757, 780, 785], "ζ = 1/4*": [21, 21, 50, 57, 57, 76, 97, 97, 110, 110, 123, 142, 156, 156, 162, 174, 178, 178, 183, 183, 185, 185, 203, 209, 209, 215, 218, 219, 219, 228, 237, 237, 242, 242, 251, 251, 259, 259, 266, 270, 270, 274, 276, 276, 282, 293, 321, 333, 336, 338, 352, 352, 353, 353, 366, 366, 373, 373, 388, 388, 442, 442, 454, 454, 536, 544, 756, 756, 757, 757, 781, 784], "ζ = 1/2": [40, 40, 40, 40, 98, 98, 103, 103, 103, 103, 104, 104, 168, 168, 170, 170, 170, 170, 182, 182, 182, 182, 209, 209, 212, 212, 212, 212, 229, 229, 241, 241, 241, 241, 255, 255, 255, 255, 273, 273, 273, 273, 278, 278, 279, 279, 331, 331, 334, 334, 353, 353, 353, 353, 366, 366, 380, 380, 380, 380, 449, 449, 449, 449, 540, 540, 756, 756, 756, 756, 783, 783]}}, "density_of_states": {"bin_width_cm-1": 50, "percent_of_modes": [1, 5, 12, 14, 21, 12, 5, 9, 8, 5, 0, 0, 0, 0, 0, 8, 1]}, "mean_frequency_cm-1": 296, "mean_frequency_by_element_cm-1": {"Ca": 208, "V": 320, "N": 397}, "debye_temperature_of_the_mean_frequency_K": 568, "widest_gap_cm-1": 210, "branch_groups": [{"branches": 66, "range_cm-1": [0, 546], "kinetic_energy_percent": {"Ca": 54, "N": 38}}, {"branches": 6, "range_cm-1": [756, 815], "kinetic_energy_percent": {"N": 79, "V": 20}}], "zero_point_energy_meV_per_atom": 55.0, "vibrational_free_energy_meV_per_atom": {"50 K": 55, "100 K": 53, "200 K": 42, "298 K": 23, "600 K": -75, "1000 K": -262}, "vibrational_entropy_J_per_K_mol_atoms": {"50 K": 1.3, "100 K": 5.5, "200 K": 15.1, "298 K": 22.7, "600 K": 38.4, "1000 K": 50.7}, "isochoric_heat_capacity_J_per_K_mol_atoms": {"50 K": 3.1, "100 K": 9.8, "200 K": 17.5, "298 K": 20.7, "600 K": 23.6, "1000 K": 24.4}, "isochoric_specific_heat_at_298_K_J_per_g_K": 0.686, "mean_on_site_force_constant_N_per_m": {"Ca": 118, "V": 491, "N": 162}, "rms_displacement_along_one_axis_at_298_K_Å": {"Ca": 0.1, "V": 0.076, "N": 0.103}, "rms_displacement_along_one_axis_at_0_K_Å": {"Ca": 0.05, "V": 0.041, "N": 0.064}, "rms_displacement_by_axis_at_298_K_Å": {"Ca": {"c": 0.103, "perpendicular to c": 0.099}, "V": {"c": 0.092, "perpendicular to c": 0.067}, "N": {"c": 0.125, "perpendicular to c": 0.09}}}, "structure": {"cell": {"a": 6.258, "c": 12.256}, "sites": [["Ca", "12k", 0.4017, 0, 0.1184], ["V", "2a", 0, 0, 0.25], ["N", "4d", "1/3", "2/3", 0], ["N", "6g", 0.713, 0, 0.25]], "relaxed_in": "r²SCAN", "starting_structure": "a guess, made by putting other elements into another crystal's structure, and relaxing or resizing it with learned potentials"}, "ground_state": {"method": "r²SCAN", "program": "dft", "energy_above_hull_meV_per_atom": 39, "magnetic_order": "none"}, "notes_on_the_results": {"notes": ["The zone's boundary is listed only where a wave doubles the cell. The softest mode there has 83% of its kinetic energy on Ca and 17% on N."]}, "run_times": {"this_property": ["r²SCAN single point (24 atoms, 144 k-points): 36 s on 4 vCPUs (AMD EPYC).", "r²SCAN single point, 37 runs: from 25 s (24 atoms, 144 k-points) to 2.6 min (48 atoms, 72 k-points) on 16 vCPUs, summing to 37 min.", "r²SCAN DFPT permittivity and Born charges with their ground state (24 atoms, 75 k-points, further k-points of its own for the field's response): 78 s on 16 vCPUs (AMD EPYC).", "phonopy, phonon spectrum and thermal properties from given force constants (24 atoms): 4 s on 4 vCPUs (AMD EPYC).", "phonopy, phonon density of states from given force constants (24 atoms): 2 s on 4 vCPUs (AMD EPYC).", "phonopy, phonon dispersion from given force constants (24 atoms): 2 s on 4 vCPUs (AMD EPYC).", "Together these used 10 vCPU-hours."]}}